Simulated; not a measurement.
{"formula": "ThCu3Al2", "space_group": "Cmmm", "property": "Bader charges", "method": {"name": "r²SCAN, with Bader's analysis of the density", "program": "our DFT code", "known_error": "In our tests on over 100 crystals, our DFT code's and VASP's mean charges of an element differed by 0.01 e in the median, and by about 0.3 e at most, in perchlorates, where our DFT code's match a calculation with all the electrons."}, "notes": ["Sites are numbered by element in the order of the structure's list, and are given only where an element's atoms differ by 0.05 e or more.", "A Bader charge is not an oxidation state: in a salt it's usually smaller, and in an alloy it also counts how the atoms share the space.", "Our own script averages the atoms' charges, and gives any maximum of the density on a bond between two like atoms of a non-metal or metalloid to those atoms.", "Electrons between the atoms, as in an electride, count as an atom's unless the density has a maximum there.", "The values leave out spin–orbit coupling."], "structure": {"cell": {"a": 5.317, "b": 8.917, "c": 4.15}, "sites": [["Th", "2a", 0, 0, 0], ["Cu", "2c", 0.5, 0, 0.5], ["Cu", "4i", 0, 0.3383, 0], ["Al", "4f", 0.25, 0.25, 0.5]], "relaxed_in": "r²SCAN", "starting_structure": "a guess, made by putting other elements into another crystal's structure, and relaxing or resizing it with learned potentials"}, "values": {"mean_charges_e": {"Th": 1.63, "Cu": -1.0, "Al": 0.68}, "charges_of_unlike_sites_e": {"Cu1": -0.91, "Cu2": -1.04}, "mean_basin_volumes_Å3": {"Th": 22.6, "Cu": 16.8, "Al": 12.7}}, "ground_state": {"method": "r²SCAN", "program": "our DFT code", "energy_above_hull_meV_per_atom": 0, "magnetic_order": "none"}, "run_times": {"this_property": ["Our DFT code, r²SCAN single point with Bader charges (6 atoms, 864 k-points): 13 s on 4 vCPUs (AMD EPYC)."]}}